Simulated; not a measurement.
{"property": "how strain changes a point defect's energies", "host": "zinc-blende GaP", "formula": "GaP", "defect": "Zn on a site of Ga", "symbol": "Zn_Ga", "method": "Plane-wave PAW DFT, in a supercell of 256 sites with one k-point away from Γ, Gaussian smearing of 0.01 eV and no symmetry, at 0 K and without vibrations, dispersion or spin–orbit coupling. Each charge starts from its own lowest site, structure and spin, which a search of many sites, rebonded shapes and random moves had found in r²SCAN and HSE06, without strain and with an older build. HSE06 relaxed the atoms to 0.005 eV/Å without strain, and to 0.01 at each strain of the series. DD-r²SCAN and r²SCAN each moved the atoms again, without strain. Each method has its own lattice and elastic constants, and its cutoff's middle is 390 eV in HSE06, 450 eV in DD-r²SCAN and 450 eV in r²SCAN. DD-r²SCAN is a dielectric-dependent global hybrid on r²SCAN, whose 10.7% of exact exchange is the inverse of r²SCAN's optical permittivity. G₀W₀ gives only the slope of the host's gap, on r²SCAN's orbitals and lattice and among 6×6×6 k-points. Each relaxed cell was searched for lower electronic states. A strained one starts from the unstrained structure and magnetic order, so another form may come lower under strain. Dipoles come from the stress less the perfect supercell's, averaged over the defect's own symmetry. Charged formation energies have Kumagai and Oba's correction, with r²SCAN's static permittivity and its slope in the strain. Their dipoles take the band edge's own slope, in place of the program's estimated offset.", "known_error": "Against measurements, and as a share of their mean size, HSE06 missed the volumes of 12 dopants in Si, Ge, GaAs and diamond by 20% on average, the pressure shifts of 16 levels in Si, Ge, GaAs and InP by 19%, and the traceless dipoles of 6 defects in Si and diamond by 26%, with every clear sign right. Most of those levels' shifts are largely the band's own. No other host was checked, and so no oxide or nitride.", "definitions": "Strain and stress are positive in tension. The conventional cell's a lies along x and its b in the plane of x and y, and tensors are listed as xx, yy, zz, yz, xz and xy. The elastic dipole is minus the formation energy's slope in the strain, with the atoms' chemical potentials fixed. The relaxation volume is that energy's slope in the pressure, where 1 Å³ is 6.24 meV/GPa. It's the crystal's change of volume at a fixed number of sites. An atom's listed neighbours are only its nearest, and may leave out bonds that are over about a tenth longer. A charged defect's values depend on where its electrons go, and have the Fermi level tied to the valence band's top unless they name the conduction band. Where a strain splits either edge, dipoles and slopes take its mean, while the series takes the highest valence state and the lowest conduction one. Under biaxial strain the crystal is a film on the named plane with a free face, and under uniaxial stress a bar along the named direction with free sides, both by linear elasticity.", "notes": [], "host_crystal": {"space_group": "F-43m", "a_b_c_Å": {"HSE06": [5.465, 5.465, 5.465], "DD-r²SCAN": [5.444, 5.444, 5.444], "r²SCAN": [5.452, 5.452, 5.452]}, "volume_per_atom_Å3": {"HSE06": 20.4, "DD-r²SCAN": 20.17, "r²SCAN": 20.26}, "bulk_modulus_GPa": {"HSE06": 88, "DD-r²SCAN": 91, "r²SCAN": 88}, "elastic_constants_in_HSE06_GPa": {"C11": 142, "C12": 61, "C44": 72}, "band_gap_eV": {"HSE06": 2.27, "DD-r²SCAN": 2.35, "r²SCAN": 1.85}, "gap_under_pressure_meV_per_GPa": {"HSE06": -20.1, "DD-r²SCAN": -17.8, "r²SCAN": -19.1, "G₀W₀": -13.3}, "dipole_to_add_per_unit_charge_for_the_conduction_band_in_HSE06_eV": [-1.8, -1.8, -1.8, 0.0, 0.0, 0.0]}, "states": [{"charge": -1, "net_spin_μB": 0, "structure_in_HSE06": {"point_group_within_0.04_Å": "-43m", "in_words": "One Zn has 4 P at 2.37 Å, and lies on a site of Ga, which in the perfect crystal has 4 neighbours at a mean 2.37 Å.", "nearest_atoms_Å": ["Zn 0.00 0.00 0.00", "P -1.36 -1.37 -1.37", "P 1.37 1.37 -1.37", "P 1.37 -1.37 1.37", "P -1.37 1.37 1.37"]}, "Bader_charges_and_volumes_in_HSE06": "Zn +0.69 e and 14.3 Å³; the perfect host's Ga +0.97 e and 14.6 Å³; the perfect host's P -0.97 e and 26.2 Å³", "elastic_dipole_eV": {"HSE06": [-0.3, -0.3, -0.3, 0.0, 0.0, 0.0], "DD-r²SCAN": [-0.4, -0.4, -0.4, 0.0, 0.0, 0.0], "r²SCAN": [-0.7, -0.7, -0.7, 0.0, 0.0, 0.0]}, "relaxation_volume_Å3": {"HSE06": -0.5, "DD-r²SCAN": -0.8, "r²SCAN": -1.3}, "relaxation_volume_with_the_Fermi_level_at_the_conduction_band_Å3": {"HSE06": 2.7, "DD-r²SCAN": 2.1, "r²SCAN": 1.8}, "slopes_of_the_formation_energy": {"meV_per_%_of_biaxial_strain": {"(0 0 1)": {"HSE06": 3, "DD-r²SCAN": 5, "r²SCAN": 8}}, "meV_per_%_of_strain_under_uniaxial_stress": {"[1 1 0]": {"HSE06": 1, "DD-r²SCAN": 3, "r²SCAN": 4}}}}], "agreement_of_the_methods": "Each of the defect's volumes and slopes has 3 methods. Of the 3 that aren't close to zero, they agree on every sign, and their range is a median 62% of the largest size.", "series_in_HSE06": {"hydrostatic_pressure": {"volume_change_%": [-1.5, 0.0, 1.5], "pressure_GPa": [1.36, 0.0, -1.27], "band_gap_eV": [2.246, 2.271, 2.295], "charge_-1": {"change_in_formation_energy_meV": [-4, 0, 2], "mean_distance_from_Zn_to_its_4_nearest_P_Å": [2.352, 2.366, 2.38]}}, "biaxial_strain_on_(0 0 1)": {"strain_%": [-2.0, -1.0, 0.0, 1.0, 2.0], "stress_GPa": [-3.21, -1.55, 0.0, 1.46, 2.82], "volume_change_per_unit_strain": 1.14, "band_gap_eV": [2.046, 2.16, 2.271, 2.114, 1.959], "rise_of_the_valence_top_beyond_its_mean_slope_meV": [81, 38, 0, 71, 139], "what_spin–orbit_coupling_would_add_to_that_rise_meV": [0, 0, 0, -18, -24], "charge_-1": {"change_in_formation_energy_meV": [-91, -42, 0, -69, -137], "mean_distance_from_Zn_to_its_4_nearest_P_Å": [2.346, 2.356, 2.366, 2.377, 2.387]}}, "uniaxial_stress_along_[1 1 0]": {"strain_%": [-1.0, 0.0, 1.0], "stress_GPa": [-1.5, 0.0, 1.44], "volume_change_per_unit_strain": 0.56, "band_gap_eV": [2.175, 2.271, 2.183], "rise_of_the_valence_top_beyond_its_mean_slope_meV": [60, 0, 34], "what_spin–orbit_coupling_would_add_to_that_rise_meV": [-17, 0, -6], "charge_-1": {"change_in_formation_energy_meV": [-62, 0, -33], "mean_distance_from_Zn_to_its_4_nearest_P_Å": [2.361, 2.366, 2.371]}}}, "run_times": ["HSE06 relaxation and search for lower states of the perfect supercell, in the DFT code (256 atoms): 56 s on one H200.", "HSE06 relaxation and search for lower states, in the DFT code (256 atoms): 58 s on one H100.", "HSE06 relaxations and searches for lower states under strain of the perfect supercell, in the DFT code, 2 runs (256 atoms): 99 to 100 s each on one H200.", "HSE06 relaxations and searches for lower states under strain of the perfect supercell, in the DFT code (256 atoms): 179 s on one H100.", "HSE06 relaxations and searches for lower states under strain, in the DFT code (256 atoms): 398 s on one H100.", "DD-r²SCAN relaxation and search for lower states of the perfect supercell, in the DFT code (256 atoms): 72 s on one H100.", "DD-r²SCAN relaxation and search for lower states, in the DFT code (256 atoms): 83 s on one H100.", "r²SCAN relaxation and search for lower states of the perfect supercell, in the DFT code (256 atoms): 176 s on 32 vCPUs (AMD EPYC).", "r²SCAN relaxation and search for lower states, in the DFT code (256 atoms): 152 s on 32 vCPUs (AMD EPYC)."]}